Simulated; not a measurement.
{"property": "how strain changes a point defect's energies", "host": "4H-SiC", "formula": "SiC", "defect": "N on a site of C paired with an interstitial O", "symbol": "N_C–O_i", "method": "Plane-wave PAW DFT, in a supercell of 160 sites with one k-point away from Γ, Gaussian smearing of 0.01 eV and no symmetry, at 0 K and without vibrations, dispersion or spin–orbit coupling. Each charge starts from its own lowest site, structure and spin, which a search of many sites, rebonded shapes and random moves had found in r²SCAN and HSE06, without strain and with an older build. HSE06 relaxed the atoms to 0.005 eV/Å without strain, and to 0.01 at each strain of the series. DD-r²SCAN and r²SCAN each moved the atoms again, without strain. Each method has its own lattice and elastic constants, and its cutoff's middle is 510 eV in HSE06, 570 eV in DD-r²SCAN and 570 eV in r²SCAN. DD-r²SCAN is a dielectric-dependent global hybrid on r²SCAN, whose 15.1% of exact exchange is the inverse of r²SCAN's optical permittivity. G₀W₀ gives only the slope of the host's gap, on r²SCAN's orbitals and lattice and among 6×6×2 k-points. Each relaxed cell was searched for lower electronic states. A strained one starts from the unstrained structure and magnetic order, so another form may come lower under strain. Dipoles come from the stress less the perfect supercell's, averaged over the defect's own symmetry. Charged formation energies have Kumagai and Oba's correction, with r²SCAN's static permittivity and its slope in the strain. Their dipoles take the band edge's own slope, in place of the program's estimated offset.", "known_error": "Against measurements, and as a share of their mean size, HSE06 missed the volumes of 12 dopants in Si, Ge, GaAs and diamond by 20% on average, the pressure shifts of 16 levels in Si, Ge, GaAs and InP by 19%, and the traceless dipoles of 6 defects in Si and diamond by 26%, with every clear sign right. Most of those levels' shifts are largely the band's own. No other host was checked, and so no oxide or nitride.", "definitions": "Strain and stress are positive in tension. The conventional cell's a lies along x and its b in the plane of x and y, and tensors are listed as xx, yy, zz, yz, xz and xy. The elastic dipole is minus the formation energy's slope in the strain, with the atoms' chemical potentials fixed. The relaxation volume is that energy's slope in the pressure, where 1 Å³ is 6.24 meV/GPa. It's the crystal's change of volume at a fixed number of sites. An atom's listed neighbours are only its nearest, and may leave out bonds that are over about a tenth longer. A charged defect's values depend on where its electrons go, and have the Fermi level tied to the valence band's top unless they name the conduction band. Where a strain splits either edge, dipoles and slopes take its mean, while the series takes the highest valence state and the lowest conduction one. Under biaxial strain the crystal is a film on the named plane with a free face, and under uniaxial stress a bar along the named direction with free sides, both by linear elasticity. Slopes are for the printed orientation under each equivalent plane or direction. The series takes at each sign the one that lowers the energy most, as if the defect could turn. Each charge is oriented and turned by itself, so the difference of two charges' printed slopes needn't be a level's. The values hold only for the printed form and its copies under the host's symmetry. Any form on an unlike site or along an unlike bond (basal instead of along c, or the reverse) wasn't strained, though it can lie close in energy and have slopes of the other sign.", "notes": [], "host_crystal": {"space_group": "P6_3mc", "a_b_c_Å": {"HSE06": [3.073, 3.073, 10.056], "DD-r²SCAN": [3.069, 3.069, 10.048], "r²SCAN": [3.078, 3.078, 10.077]}, "volume_per_atom_Å3": {"HSE06": 10.28, "DD-r²SCAN": 10.25, "r²SCAN": 10.33}, "bulk_modulus_GPa": {"HSE06": 232, "DD-r²SCAN": 235, "r²SCAN": 227}, "elastic_constants_in_HSE06_GPa": {"C11": 528, "C12": 115, "C13": 57, "C33": 577, "C44": 171, "C66": 207}, "band_gap_eV": {"HSE06": 3.15, "DD-r²SCAN": 3.51, "r²SCAN": 2.61}, "gap_under_pressure_meV_per_GPa": {"HSE06": 2.3, "DD-r²SCAN": 3.0, "r²SCAN": 2.3, "G₀W₀": 4.4}, "dipole_to_add_per_unit_charge_for_the_conduction_band_in_HSE06_eV": [-2.6, -2.6, 6.8, 0.0, 0.0, 0.0]}, "states": [{"charge": 1, "net_spin_μB": 0, "structure_in_HSE06": {"point_group_within_0.1_Å": "m", "in_words": "One O lies between the sites, with 1 C at 1.41 Å and 1 Si at 1.58 Å. One N has 4 Si at 1.82 to 2.01 Å, and lies 0.27 Å from a site of C, which in the perfect crystal has 4 neighbours at a mean 1.88 Å. The host's other largest moves are Si by 0.46 Å and C by 0.41 Å.", "nearest_atoms_Å": ["O -0.60 -0.35 -0.89", "N 0.60 0.35 0.88", "C -1.48 -0.86 -1.86", "Si 0.77 0.44 -0.98", "Si 0.45 2.08 1.44", "Si 2.03 -0.65 1.44", "Si -1.11 -0.64 1.25"]}, "Bader_charges_and_volumes_in_HSE06": "O -1.50 e and 9.8 Å³; N -2.36 e and 13.6 Å³; the perfect host's C -2.86 e and 16.3 Å³; the perfect host's Si +2.86 e and 4.3 Å³", "elastic_dipole_eV": {"HSE06": [21.9, 10.1, -2.3, 3.6, 6.3, 10.2], "DD-r²SCAN": [22.3, 10.1, -2.3, 3.7, 6.5, 10.6], "r²SCAN": [22.3, 10.3, -2.1, 3.6, 6.3, 10.4]}, "relaxation_volume_Å3": {"HSE06": 6.8, "DD-r²SCAN": 6.8, "r²SCAN": 7.1}, "relaxation_volume_with_the_Fermi_level_at_the_conduction_band_Å3": {"HSE06": 7.1, "DD-r²SCAN": 7.3, "r²SCAN": 7.5}, "slopes_of_the_formation_energy": {"meV_per_%_of_biaxial_strain": {"(0 0 1)": {"HSE06": -324, "DD-r²SCAN": -328, "r²SCAN": -330}}, "meV_per_%_of_strain_under_uniaxial_stress": {"[1 0 0], [1 1 0]": {"HSE06": -199, "DD-r²SCAN": -204, "r²SCAN": -204}, "[0 1 0]": {"HSE06": 14, "DD-r²SCAN": 16, "r²SCAN": 13}}}}, {"charge": -1, "net_spin_μB": 0, "structure_in_HSE06": {"point_group_within_0.1_Å": "m", "in_words": "One N has 2 Si at 1.76 to 1.78 Å and 2 Si at 2.05 to 2.06 Å, and lies 0.25 Å from a site of C, which in the perfect crystal has 4 neighbours at a mean 1.88 Å. One O lies between the sites, with 3 Si at 1.68 to 1.77 Å.", "nearest_atoms_Å": ["O -0.82 0.47 0.57", "N 0.82 -0.47 -0.57", "Si -0.94 -1.17 0.22", "Si 0.54 1.40 0.22", "Si -2.32 1.34 0.19", "Si 2.22 -1.28 0.15", "Si 0.68 -0.39 -2.35"]}, "Bader_charges_and_volumes_in_HSE06": "N -2.34 e and 13.9 Å³; O -1.76 e and 8.8 Å³", "elastic_dipole_eV": {"HSE06": [9.4, 9.6, 11.8, 0.4, -0.6, 0.2], "DD-r²SCAN": [9.8, 10.0, 12.0, 0.4, -0.7, 0.2], "r²SCAN": [9.7, 9.9, 11.9, 0.4, -0.7, 0.2]}, "relaxation_volume_Å3": {"HSE06": 7.1, "DD-r²SCAN": 7.2, "r²SCAN": 7.4}, "relaxation_volume_with_the_Fermi_level_at_the_conduction_band_Å3": {"HSE06": 6.7, "DD-r²SCAN": 6.8, "r²SCAN": 7.1}, "slopes_of_the_formation_energy": {"meV_per_%_of_biaxial_strain": {"(0 0 1)": {"HSE06": -166, "DD-r²SCAN": -176, "r²SCAN": -175}}, "meV_per_%_of_strain_under_uniaxial_stress": {"[1 0 0], [0 1 0]": {"HSE06": -64, "DD-r²SCAN": -69, "r²SCAN": -69}, "[1 1 0]": {"HSE06": -69, "DD-r²SCAN": -73, "r²SCAN": -73}}}}], "levels": [{"transition": "(+1/-1)", "notes": ["These charges' lowest forms are different centres, on unlike sites. So this level and its shifts hold only if the defect can move from one to the other."], "above_the_valence_band_eV": {"HSE06": 1.89, "DD-r²SCAN": 1.95, "r²SCAN": 1.41}, "growth_of_its_distance_from_the_valence_band_meV_per_GPa": {"HSE06": 1, "DD-r²SCAN": 1, "r²SCAN": 1}, "growth_of_its_distance_from_the_conduction_band_meV_per_GPa": {"HSE06": 1, "DD-r²SCAN": 2, "r²SCAN": 1}}], "agreement_of_the_methods": "Each of the defect's volumes and slopes has 3 methods. Of the 10 that aren't close to zero, they agree on every sign, and their range is a median 5% of the largest size.", "series_in_HSE06": {"hydrostatic_pressure": {"volume_change_%": [-1.5, 0.0, 1.5], "pressure_GPa": [3.6, 0.0, -3.38], "band_gap_eV": [3.153, 3.146, 3.138], "charge_+1": {"change_in_formation_energy_meV": [150, 0, -145], "the_same_at_the_conduction_band_meV": [157, 0, -153], "mean_distance_from_O_to_its_1_nearest_C_Å": [1.405, 1.407, 1.409], "mean_distance_from_N_to_its_4_nearest_Si_Å": [1.871, 1.881, 1.892]}, "charge_-1": {"change_in_formation_energy_meV": [156, 0, -152], "mean_distance_from_N_to_its_2_nearest_Si_Å": [1.767, 1.773, 1.778], "mean_distance_from_O_to_its_3_nearest_Si_Å": [1.706, 1.711, 1.716]}, "(+1/-1)_between_different_centres_above_the_valence_band_eV": [1.892, 1.889, 1.886]}, "biaxial_strain_on_(0 0 1)": {"strain_%": [-2.0, -1.0, 0.0, 1.0, 2.0], "stress_GPa": [-13.7, -6.58, 0.0, 6.06, 11.62], "volume_change_per_unit_strain": 1.8, "band_gap_eV": [2.986, 3.073, 3.146, 3.145, 3.042], "rise_of_the_valence_top_beyond_its_mean_slope_meV": [13, 3, 0, 64, 161], "charge_+1": {"change_in_formation_energy_meV": [663, 328, 0, -260, -486], "the_same_at_the_conduction_band_meV": [503, 255, 0, -261, -590], "mean_distance_from_O_to_its_1_nearest_C_Å": [1.404, 1.406, 1.407, 1.409, 1.412], "mean_distance_from_N_to_its_4_nearest_Si_Å": [1.857, 1.869, 1.881, 1.895, 1.909]}, "charge_-1": {"change_in_formation_energy_meV": [293, 156, 0, -235, -513], "mean_distance_from_N_to_its_2_nearest_Si_Å": [1.771, 1.773, 1.773, 1.773, 1.772], "mean_distance_from_O_to_its_3_nearest_Si_Å": [1.701, 1.706, 1.711, 1.717, 1.723]}, "(+1/-1)_between_different_centres_above_the_valence_band_eV": [1.704, 1.803, 1.889, 1.902, 1.875]}, "uniaxial_stress_along_[1 0 0]_unless_another_is_named": {"strain_%": [-1.0, 0.0, 1.0], "stress_GPa": [-5.12, 0.0, 4.87], "volume_change_per_unit_strain": 0.71, "band_gap_eV": [3.04, 3.146, 3.069], "rise_of_the_valence_top_beyond_its_mean_slope_meV": [55, 0, 50], "charge_+1": {"direction": ["[0 1 0]", null, "[1 0 0]"], "change_in_formation_energy_meV": [38, 0, -150], "the_same_at_the_conduction_band_meV": [-68, 0, -228], "mean_distance_from_O_to_its_1_nearest_C_Å": [1.407, 1.407, 1.408], "mean_distance_from_N_to_its_4_nearest_Si_Å": [1.877, 1.881, 1.887]}, "charge_-1": {"direction": ["[1 0 0]", null, "[1 1 0]"], "change_in_formation_energy_meV": [4, 0, -120], "mean_distance_from_N_to_its_2_nearest_Si_Å": [1.77, 1.773, 1.77], "mean_distance_from_O_to_its_3_nearest_Si_Å": [1.709, 1.711, 1.714]}, "(+1/-1)_between_different_centres_above_the_valence_band_eV": [1.872, 1.889, 1.904]}}, "run_times": ["HSE06 relaxation and search for lower states of the perfect supercell, in the DFT code (160 atoms): 21 s on one H100.", "HSE06 relaxation and search for lower states, in the DFT code, 2 runs (161 atoms): 24 to 29 s each on one H100.", "HSE06 relaxations and searches for lower states under strain of the perfect supercell, in the DFT code, 5 runs (160 atoms): 33 to 60 s each on one H200.", "HSE06 relaxations and searches for lower states under strain, in the DFT code, 2 runs (161 atoms): 135 to 149 s each on one H100.", "DD-r²SCAN relaxation and search for lower states of the perfect supercell, in the DFT code (160 atoms): 26 s on one H100.", "DD-r²SCAN relaxation and search for lower states, in the DFT code, 2 runs (161 atoms): 33 to 58 s each on one H100.", "r²SCAN relaxation and search for lower states of the perfect supercell, in the DFT code (160 atoms): 89 s on 8 vCPUs (AMD EPYC).", "r²SCAN relaxation and search for lower states, in the DFT code, 2 runs (161 atoms): 121 to 130 s each on 8 vCPUs (AMD EPYC)."]}